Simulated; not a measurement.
{"formula": "Sr3RhCmO6", "space_group": "R-3c", "property": "orbital make-up of the electronic states", "method": {"name": "r²SCAN, with Löwdin's projections of the states", "program": "our DFT code", "known_error": "In our tests on 61 crystals, our DFT code and VASP agreed within 0.05 eV on a centre and 1 point on a share nine times in ten, but another choice of orbitals often changes a share by 10 to 60% of itself, and typically moves a centre by 0.1 eV, or by 0.3 for an early metal's d and 0.7 for a metal's p."}, "notes": ["Our DFT code projects the states on free atoms' orbitals, made orthogonal by Löwdin's method, and our own script averages over energy, so counts and shares are approximate.", "A shell's centre is the mean energy of the middle 80% of its filled states, over all its element's atoms, and its marks are the means around their 10% and 90% points. Its count includes its share of the bonds, so a formally empty shell has one too.", "What a shell has below the lowest energy that is counted, as in the 2s bands of N, O and F, is left out, so its count can be short.", "Energies are from the valence-band top, and states are counted down to −12 eV. A shell may have gaps between its marks, so its centre is a mean and needn't be a level. Weight in a distant band can pull a mark far out, and the centre too.", "In reality the 5f states of Cm are much changed by spin–orbit coupling and by correlation, which are left out, so their figures are only a rough guide.", "The shares of the highest filled and the lowest empty state are means over any states that are degenerate with them. Those within 0.3 eV can differ, since a flatter band nearby can outweigh that state.", "The rest of the states lies in shells that aren't named, such as most elements' outer s, or in no orbital, as between the atoms. Most metals' empty p shells aren't projected on, so their neighbours' counts and shares take in part of that weight.", "The empty d shell of Sr is projected on for the shares, and not for the counts.", "The d shells of Sr and Cm are wide enough to take in part of the neighbours' states, so their weight in the filled states can be too high.", "The remaining notes are on the crystal's structure and ground state.", "Nearly all the compounds of Cm from which the hull is built are copies of like elements' compounds, so a missing competing phase is likelier than usual.", "The gap in r²SCAN is typically 20 to 30% too narrow, by our tests.", "r²SCAN can choose the wrong magnetic order, or give one to a crystal that really has none."], "structure": {"cell": {"a": 9.807, "c": 11.525}, "sites": [["Sr", "18e", 0.37, 0, 0.25], ["Rh", "6b", 0, 0, 0], ["Cm", "6a", 0, 0, 0.25], ["O", "36f", 0.0233, 0.1818, 0.3915]], "relaxed_in": "r²SCAN", "starting_structure": "a guess, made by putting other elements into another crystal's structure, with its cell estimated from like compounds, by learned potentials and a fit to DFT's volumes"}, "values": {"filled_shells": {"Rh 4d": {"electrons_per_atom": 7.3, "centre_eV": -2.61, "lower_mark_eV": -5.0, "upper_mark_eV": -0.3}, "Cm 6d": {"electrons_per_atom": 1.3, "centre_eV": -3.58, "lower_mark_eV": -5.1, "upper_mark_eV": -1.5}, "Cm 5f": {"electrons_per_atom": 7.1, "centre_eV": -1.39, "lower_mark_eV": -3.0, "upper_mark_eV": -0.6}, "O 2p": {"electrons_per_atom": 5.1, "centre_eV": -3.15, "lower_mark_eV": -4.8, "upper_mark_eV": -1.3}}, "shares_within_0.3_eV_of_the_valence_band_top_percent": {"Rh 4d": 42, "O 2p": 37, "Cm 5f": 17, "Sr 4d": 2, "Cm 6d": 1, "the rest": 2}, "shares_within_0.3_eV_of_the_conduction_band_bottom_percent": {"Rh 4d": 52, "O 2p": 30, "Sr 4d": 6, "Cm 5f": 2, "Cm 6d": 2, "the rest": 8}, "shares_of_the_highest_filled_state_percent": {"O 2p": 40, "Rh 4d": 34, "Cm 5f": 24, "Sr 4d": 1, "the rest": 1}, "shares_of_the_lowest_empty_state_percent": {"Rh 4d": 50, "O 2p": 25, "Sr 4d": 10, "Cm 6d": 4, "Cm 5f": 3, "the rest": 8}}, "ground_state": {"method": "r²SCAN", "program": "our DFT code", "energy_above_hull_meV_per_atom": 0, "magnetic_order": "antiferromagnetic"}, "run_times": {"this_property": ["Our DFT code, r²SCAN single point with density of states, 2 runs (22 atoms, 4×4×4 k-mesh, 8×8×8 k-mesh for the density of states, spin-polarised): 3.5 to 3.8 min each on 16 vCPUs (Intel Xeon).", "Of these, the runs added for the analysis of the shells (methods run: r²SCAN) used 56 vCPU-minutes.", "Of these, the runs added for the analysis of the band edges (methods run: r²SCAN) used 60 vCPU-minutes.", "A calculation may also rest on runs that weren't added for it."]}}